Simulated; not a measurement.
{"formula": "Hf10Ga6N", "space_group": "P-31m", "property": "plasma frequency and Fermi velocity", "method": {"name": "r²SCAN", "program": "The DFT code and BoltzTraP2 26.3.1", "known_error": "In our tests on 28 metals, its plasma frequencies missed the measured ones by 13% in the median and were mostly too high, most of all in the magnets Fe and FeSn, at 1.7 and 2.6 times the measured."}, "notes": ["BoltzTraP2 interpolated the bands from 255 irreducible k-points. The sums over the Fermi surface are at 300 K, without spin–orbit coupling. The plasma frequency is Drude's, unscreened. All electrons are taken to have one mean free path λ, which isn't calculated. Correlations that make electrons heavier are left out."], "structure": {"cell": {"a": 7.936, "c": 5.665}, "sites": [["Hf", "2c", "1/3", "2/3", 0], ["Hf", "2d", "1/3", "2/3", 0.5], ["Hf", "6k", 0.2346, 0, 0.2397], ["Ga", "6k", 0.3974, 0, 0.7461], ["N", "1a", 0, 0, 0]], "relaxed_in": "r²SCAN", "starting_structure": "a guess, made by putting other elements into another crystal's structure, and relaxing or resizing it with learned potentials"}, "values": {"plasma_frequency_eV": 2.43, "rms_fermi_velocity_1e5_m_per_s": 2.26, "resistivity_times_mean_free_path_1e-16_ohm_m2": 20.3, "lowest_plasma_frequency_eV": 2.1, "highest_plasma_frequency_eV": 3.0, "resistivity_times_mean_free_path_along_best_axis_1e-16_ohm_m2": 13.8, "resistivity_times_mean_free_path_along_worst_axis_1e-16_ohm_m2": 26.6}, "ground_state": {"method": "r²SCAN", "program": "dft", "energy_above_hull_meV_per_atom": 0, "magnetic_order": "none"}, "notes_on_the_results": {"notes": ["The plasma frequency is 2.10 eV in the ab plane and 3.00 along c, with a root mean square of 2.43. On their own k-mesh, these sums have 0.81 states per eV and atom at the Fermi level.", "The resistivity times λ is 26.6 × 10⁻¹⁶ Ω m² in the ab plane and 13.8 along c, with a harmonic mean of 20.3."]}, "run_times": {"this_property": ["r²SCAN single point with band energies, 5 runs (17 atoms, 175 k-points): from 16 s (bands at 44 k-points) to 77 s (bands at 320 k-points) on 16 vCPUs (AMD EPYC), summing to 3.9 min.", "BoltzTraP2, band interpolation and Boltzmann transport, 3 runs (17 atoms, 7 bands): from 3 s (44 irreducible k-points) to 3 s (255 irreducible k-points) on 4 vCPUs (AMD EPYC), summing to 9 s.", "Together these used 62 vCPU-minutes."]}}